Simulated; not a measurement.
{"property": "how strain changes a point defect's energies", "host": "silicon", "formula": "Si", "defect": "In on a site of Si", "symbol": "In_Si", "method": "Plane-wave PAW DFT, in a supercell of 256 sites with one k-point away from Γ, Gaussian smearing of 0.01 eV and no symmetry, at 0 K and without vibrations, dispersion or spin–orbit coupling. Each charge starts from its own lowest site, structure and spin, which a search of many sites, rebonded shapes and random moves had found in r²SCAN and HSE06, without strain and with an older build. HSE06 relaxed the atoms to 0.005 eV/Å without strain, and to 0.01 at each strain of the series. DD-r²SCAN and r²SCAN each moved the atoms again, without strain. Each method has its own lattice and elastic constants, and its cutoff's middle is 390 eV in HSE06, 450 eV in DD-r²SCAN and 450 eV in r²SCAN. DD-r²SCAN is a dielectric-dependent global hybrid on r²SCAN, whose 8.5% of exact exchange is the inverse of r²SCAN's optical permittivity. G₀W₀ gives only the slope of the host's gap, on r²SCAN's orbitals and lattice and among 6×6×6 k-points, and warned that its gap or screening isn't converged. Each relaxed cell was searched for lower electronic states, with an open shell's net spin held. A strained one starts from the unstrained structure and magnetic order, so another form may come lower under strain. Dipoles come from the stress less the perfect supercell's, averaged over the defect's own symmetry. Charged formation energies have Kumagai and Oba's correction, with r²SCAN's static permittivity and its slope in the strain. Their dipoles take the band edge's own slope, in place of the program's estimated offset.", "known_error": "Against measurements, and as a share of their mean size, HSE06 missed the volumes of 12 dopants in Si, Ge, GaAs and diamond by 20% on average, the pressure shifts of 16 levels in Si, Ge, GaAs and InP by 19%, and the traceless dipoles of 6 defects in Si and diamond by 26%, with every clear sign right. Most of those levels' shifts are largely the band's own. No other host was checked, and so no oxide or nitride.", "definitions": "Strain and stress are positive in tension. The conventional cell's a lies along x and its b in the plane of x and y, and tensors are listed as xx, yy, zz, yz, xz and xy. The elastic dipole is minus the formation energy's slope in the strain, with the atoms' chemical potentials fixed. The relaxation volume is that energy's slope in the pressure, where 1 Å³ is 6.24 meV/GPa. It's the crystal's change of volume at a fixed number of sites. An atom's listed neighbours are only its nearest, and may leave out bonds that are over about a tenth longer. A charged defect's values depend on where its electrons go, and have the Fermi level tied to the valence band's top unless they name the conduction band. Where a strain splits either edge, dipoles and slopes take its mean, while the series takes the highest valence state and the lowest conduction one. Under biaxial strain the crystal is a film on the named plane with a free face, and under uniaxial stress a bar along the named direction with free sides, both by linear elasticity. Slopes are for the printed orientation under each equivalent plane or direction. The series takes at each sign the one that lowers the energy most, as if the defect could turn. Each charge is oriented and turned by itself, so the difference of two charges' printed slopes needn't be a level's.", "notes": [], "host_crystal": {"space_group": "Fd-3m", "a_b_c_Å": {"HSE06": [5.439, 5.439, 5.439], "DD-r²SCAN": [5.438, 5.438, 5.438], "r²SCAN": [5.444, 5.444, 5.444]}, "volume_per_atom_Å3": {"HSE06": 20.11, "DD-r²SCAN": 20.1, "r²SCAN": 20.17}, "bulk_modulus_GPa": {"HSE06": 98, "DD-r²SCAN": 99, "r²SCAN": 97}, "elastic_constants_in_HSE06_GPa": {"C11": 169, "C12": 63, "C44": 81}, "band_gap_eV": {"HSE06": 1.14, "DD-r²SCAN": 1.13, "r²SCAN": 0.77}, "gap_under_pressure_meV_per_GPa": {"HSE06": -17.8, "DD-r²SCAN": -17.0, "r²SCAN": -17.7, "G₀W₀": -15.4}, "dipole_to_add_per_unit_charge_for_the_conduction_band_in_HSE06_eV": [-1.7, -1.7, -1.7, 0.0, 0.0, 0.0]}, "states": [{"charge": 0, "net_spin_μB": 1, "structure_in_HSE06": {"point_group_within_0.04_Å": "3m", "in_words": "One In has 4 Si at 2.52 to 2.63 Å, and lies on a site of Si, which in the perfect crystal has 4 neighbours at a mean 2.35 Å. The largest moments, in μB, are 0.19 on Si and 0.12 on In.", "nearest_atoms_Å": ["In 0.00 0.00 0.00", "Si 1.53 1.41 1.41", "Si -1.41 1.41 -1.53", "Si -1.41 -1.53 1.41", "Si 1.52 -1.52 -1.52"]}, "Bader_charges_and_volumes_in_HSE06": "In +0.31 e and 23.8 Å³", "elastic_dipole_eV": {"HSE06": [7.3, 7.3, 7.3, -2.4, 2.4, 2.4], "DD-r²SCAN": [7.3, 7.3, 7.3, -2.5, 2.5, 2.5], "r²SCAN": [7.1, 7.1, 7.1, -2.5, 2.5, 2.5]}, "relaxation_volume_Å3": {"HSE06": 12.0, "DD-r²SCAN": 11.7, "r²SCAN": 11.8}, "slopes_of_the_formation_energy": {"meV_per_%_of_biaxial_strain": {"(0 0 1), (0 1 0), (1 0 0)": {"HSE06": -92, "DD-r²SCAN": -92, "r²SCAN": -90}}, "meV_per_%_of_strain_under_uniaxial_stress": {"[1 1 0], [1 0 1], [0 1 -1]": {"HSE06": -69, "DD-r²SCAN": -69, "r²SCAN": -69}, "[1 -1 0], [1 0 -1], [0 1 1]": {"HSE06": -17, "DD-r²SCAN": -17, "r²SCAN": -16}}}}, {"charge": -1, "net_spin_μB": 0, "structure_in_HSE06": {"point_group_within_0.04_Å": "-43m", "in_words": "One In has 4 Si at 2.52 Å, and lies on a site of Si, which in the perfect crystal has 4 neighbours at a mean 2.35 Å.", "nearest_atoms_Å": ["In 0.00 0.00 0.00", "Si 1.45 1.45 1.45", "Si 1.45 -1.45 -1.45", "Si -1.45 1.45 -1.45", "Si -1.45 -1.45 1.45"]}, "Bader_charges_and_volumes_in_HSE06": "In +0.30 e and 23.3 Å³", "elastic_dipole_eV": {"HSE06": [7.1, 7.1, 7.1, 0.0, 0.0, 0.0], "DD-r²SCAN": [7.1, 7.1, 7.1, 0.0, 0.0, 0.0], "r²SCAN": [6.9, 6.9, 6.9, 0.0, 0.0, 0.0]}, "relaxation_volume_Å3": {"HSE06": 11.6, "DD-r²SCAN": 11.4, "r²SCAN": 11.5}, "relaxation_volume_with_the_Fermi_level_at_the_conduction_band_Å3": {"HSE06": 14.5, "DD-r²SCAN": 14.2, "r²SCAN": 14.3}, "slopes_of_the_formation_energy": {"meV_per_%_of_biaxial_strain": {"(0 0 1), (0 1 0), (1 0 0)": {"HSE06": -89, "DD-r²SCAN": -89, "r²SCAN": -88}}, "meV_per_%_of_strain_under_uniaxial_stress": {"[1 1 0], [1 -1 0], [1 0 -1], [0 1 1], [1 0 1], [0 1 -1]": {"HSE06": -42, "DD-r²SCAN": -42, "r²SCAN": -41}}}}], "levels": [{"transition": "(0/-1)", "above_the_valence_band_eV": {"HSE06": 0.13, "DD-r²SCAN": 0.14, "r²SCAN": 0.02}, "growth_of_its_distance_from_the_valence_band_meV_per_GPa": {"HSE06": -2, "DD-r²SCAN": -2, "r²SCAN": -2}, "growth_of_its_distance_from_the_conduction_band_meV_per_GPa": {"HSE06": -16, "DD-r²SCAN": -15, "r²SCAN": -16}}], "agreement_of_the_methods": "Each of the defect's volumes and slopes has 3 methods. Of the 9 that aren't close to zero, they agree on every sign, and their range is a median 2% of the largest size.", "series_in_HSE06": {"hydrostatic_pressure": {"volume_change_%": [-1.5, 0.0, 1.5], "pressure_GPa": [1.52, 0.0, -1.42], "band_gap_eV": [1.109, 1.136, 1.162], "charge_0": {"change_in_formation_energy_meV": [111, 0, -109], "mean_distance_from_In_to_its_4_nearest_Si_Å": [2.531, 2.544, 2.556]}, "charge_-1": {"change_in_formation_energy_meV": [107, 0, -106], "mean_distance_from_In_to_its_4_nearest_Si_Å": [2.504, 2.515, 2.527]}, "(0/-1)_above_the_valence_band_eV": [0.123, 0.126, 0.129]}, "biaxial_strain_on_(0 0 1)_unless_another_is_named": {"strain_%": [-2.0, -1.0, 0.0, 1.0, 2.0], "stress_GPa": [-3.92, -1.9, 0.0, 1.8, 3.49], "volume_change_per_unit_strain": 1.26, "band_gap_eV": [0.89, 1.015, 1.136, 0.965, 0.799], "rise_of_the_valence_top_beyond_its_mean_slope_meV": [97, 46, 0, 86, 169], "what_spin–orbit_coupling_would_add_to_that_rise_meV": [0, 0, 0, -14, -16], "charge_0": {"change_in_formation_energy_meV": [104, 64, 0, -114, -262], "mean_distance_from_In_to_its_4_nearest_Si_Å": [2.52, 2.53, 2.544, 2.55, 2.556]}, "charge_-1": {"change_in_formation_energy_meV": [79, 43, 0, -176, -351], "mean_distance_from_In_to_its_4_nearest_Si_Å": [2.497, 2.506, 2.515, 2.525, 2.535]}, "(0/-1)_above_the_valence_band_eV": [0.101, 0.104, 0.126, 0.065, 0.037]}, "uniaxial_stress_along_[1 1 0]_unless_another_is_named": {"strain_%": [-1.0, 0.0, 1.0], "stress_GPa": [-1.76, 0.0, 1.7], "volume_change_per_unit_strain": 0.59, "band_gap_eV": [1.027, 1.136, 1.048], "rise_of_the_valence_top_beyond_its_mean_slope_meV": [74, 0, 40], "what_spin–orbit_coupling_would_add_to_that_rise_meV": [-13, 0, -5], "charge_0": {"direction": ["[1 -1 0]", null, "[1 1 0]"], "change_in_formation_energy_meV": [-8, 0, -68], "mean_distance_from_In_to_its_4_nearest_Si_Å": [2.535, 2.544, 2.548]}, "charge_-1": {"change_in_formation_energy_meV": [-33, 0, -82], "mean_distance_from_In_to_its_4_nearest_Si_Å": [2.511, 2.515, 2.52]}, "(0/-1)_above_the_valence_band_eV": [0.101, 0.126, 0.113]}}, "run_times": ["HSE06 relaxation and search for lower states of the perfect supercell, in the DFT code (256 atoms): 30 s on one H200.", "HSE06 relaxation and search for lower states, in the DFT code, 2 runs (256 atoms): 34 to 51 s each on one H200.", "HSE06 relaxations and searches for lower states under strain of the perfect supercell, in the DFT code, 2 runs (256 atoms): 59 to 105 s each on one H100.", "HSE06 relaxations and searches for lower states under strain of the perfect supercell, in the DFT code, 2 runs (256 atoms): 61 to 65 s each on one H200.", "HSE06 relaxations and searches for lower states under strain, in the DFT code, 2 runs (256 atoms): 226 to 306 s each on one H200.", "DD-r²SCAN relaxation and search for lower states of the perfect supercell, in the DFT code (256 atoms): 47 s on one H200.", "DD-r²SCAN relaxation and search for lower states, in the DFT code, 2 runs (256 atoms): 48 to 64 s each on one H200.", "r²SCAN relaxation and search for lower states of the perfect supercell, in the DFT code (256 atoms): 158 s on 16 vCPUs (AMD EPYC).", "r²SCAN relaxation and search for lower states, in the DFT code, 2 runs (256 atoms): 205 to 330 s each on 16 vCPUs (AMD EPYC)."]}